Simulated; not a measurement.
{"series": "Thermal ALD on HfSi(210) from HfBr4", "what_changes": "the co-reactant", "about": "These values are gathered from the members' own records, and the series may have further members that aren't given here. A pair of members is compared in the methods that have both. The methods disagree on it if two put it in opposite orders, each by more than any stated margin, and it's otherwise too close to tell if one is within that margin. Signs are counted likewise. A percentage is null where the mean size is within the margin. Agreement between methods doesn't show that they're right.", "quantities": [{"quantity": "the lowest temperature at which the film grows, limited or not, in K", "methods_and_checks": ["Our own mean-field simulations of thermal ALD on one face of the film, every 25 °C from 50 to 650 °C, with rate constants from plane-wave DFT: rev-vdW-DF2's structures and vibrations, and each functional's single points. Doses are 10 Pa of the precursor for 2 s and 100 Pa of each co-reactant for 10 s. optB88-vdW is close kin to rev-vdW-DF2, and RPBE has no dispersion, which can give a molecule a false barrier to landing. The model has only the film's own surface and buries free carbon only where a quantity says so, so it can miss the decomposition that ends a real window. It assumes that by-products never return, so that an uphill cycle can run, that a dose of Si or B limits itself, and that just one layer of a compound film can react in a cycle, and mixes freely. It also assumes that H and a co-reactant's own species don't crowd the precursor's, though in DFT's layers they do. Many windows rest on that, so a note gives rev-vdW-DF2's value with shared crowding where it differs. Each cycle has its own list of steps, whose choice can change a carbon-bearing precursor's growth hundreds of times, and decide whether there is any. A full layer can jam, since a step's products need their whole size in it, which can give a false lack of growth. Growth can be very sensitive to those sizes: making one residue 7% smaller cut one cycle's a hundredfold, and giving fragments that differ only in H their own sizes, in place of one, moved some onsets by over 200 K, in several functionals alike. Growth counts as the film's where it's near its composition, the precursor doesn't go on depositing with its residues, and no one foreign solid stays favoured, with over one atom a nm² of its foreign elements on the face, through all the doses (in unlimited growth, the precursor's) of the last cycle, or of most of the last ones where they swing. One usually is after some dose, so a real film may be impure. Growth doesn't count as self-limited where a longer dose of the precursor, or of a co-reactant with Al or Zn, was found to raise the deposit steeply, to several layers. All four functionals put every checked deposition from a halide, a carbonyl or RuO4 too far uphill, by about half of its enthalpy's mean size, so a lack of growth, or etching, may be false even where they agree. This model missed our pass mark against published processes (70% of each outcome right, and temperatures within 50 K, better than guessing their median and 75% in order). So did an earlier version, whose cases guided its changes. It ran at its own doses, on flat faces, and is fitted to no case, but wasn't built blind to any. Growth counted, self-limited or not, at any temperature that the paper tried, unless one foreign solid stayed favoured. The figures are rev-vdW-DF2's. Its new cases are too few for a pass. Of 6 processes that grew the metal, it grew it in 3, but all of those are just old cases with one more dose. In 6 that grew an oxide or a nitride, it grew no metal, but nothing else either. For 7 precursors, its temperatures of decomposition were a mean 219 K from the published ones (42% of the absolute temperature; +162 K with its sign), or 120 K (23%; +40 K) if their carbon can become graphite, against 85 K for guessing their median. Many of the published ones are only upper bounds, and one is disputed. On the old cases, which are no test of the changes, it grew the metal in 19 of the 24 that did (RPBE in 4, and rev-vdW-DF2 in 2 if every adsorbate crowds every other), and wrongly in 3 of the 11 that didn't. It was off by 78 K (16%; +58 K) in 18 lowest reported temperatures of growth, against 47 K for guessing, and by 267 K (50%; +255 K) in 8 of decomposition, or 126 K (24%; +37 K) with graphite, against 86 K. Temperatures outside 50 to 650 °C count as those ends, and without graphite 9 of the 15 precursors didn't decompose below 650 °C. Most of the processes that grew the metal burn the ligands of Ru, Rh or Ir, and none confirms the model's growth from a chloride, or of a silicide or an aluminide. The model also missed our pass mark on published processes for Co, Cu, Ni, Pt, W and four nitrides, with no silicide or aluminide among them. They were listed beforehand, but the model was then changed after runs on closely related cycles, and a few weren't calculated. In rev-vdW-DF2 it grew the metal in 13 of 15 that did (7 if every adsorbate crowds every other, and 4 in RPBE), though two of those were only a Cu precursor's own decomposition. The count stayed at 13 until more of nitrogen's steps were added, which made it 14, but that came after these results had been seen, so the gain is no test. It grew the metal in just 2 of 12 more that had been set aside as poorer tests. It grew a conducting nitride in 2 of 10 that did, and only from 450 °C. Of 28 that gave an oxide, another nitride or nothing, it wrongly grew the conductor in 11 (4 with that crowding), and nothing in 14. With O₂ or O₃ as the only co-reactant, all 12 processes of Co, Cu, Ni and W really gave oxides, but it gave the metal in 7. It was off by a mean 122 K (23% of the absolute temperature; +89 K with its sign) in 11 lowest reported temperatures of growth, most of all on the nitrides, against 79 K for guessing their median. In 11 temperatures of decomposition, many only bounds and none on Cu or Ni, it was off by 264 K (51%; +264 K), or 135 K (26%; +84 K) with graphite, against 66 K. Those figures count as 650 °C the 2 that didn't grow below that, and the 7 that didn't decompose (1 with graphite)."], "members": [{"member": "Si2Cl6 and then H2", "note": "None up to 923 K in rev-vdW-DF2, r²SCAN+rVV10, optB88-vdW and RPBE. "}, {"member": "Si2H6", "note": "None up to 923 K in rev-vdW-DF2, r²SCAN+rVV10, optB88-vdW and RPBE. "}, {"member": "Si3H8", "note": "None up to 923 K in rev-vdW-DF2, r²SCAN+rVV10, optB88-vdW and RPBE. "}, {"member": "SiCl4 and then H2", "note": "None up to 923 K in optB88-vdW and RPBE. With shared crowding, 798 K. ", "rev-vdW-DF2": 773.0, "r²SCAN+rVV10": 873.0}, {"member": "SiH2Cl2", "note": "None up to 923 K in rev-vdW-DF2, r²SCAN+rVV10, optB88-vdW and RPBE. "}, {"member": "SiH2I2", "note": "None up to 923 K in rev-vdW-DF2, r²SCAN+rVV10, optB88-vdW and RPBE. "}, {"member": "SiH3CH3", "note": "None up to 923 K in rev-vdW-DF2, r²SCAN+rVV10, optB88-vdW and RPBE."}, {"member": "SiH3Cl", "note": "None up to 923 K in rev-vdW-DF2, r²SCAN+rVV10, optB88-vdW and RPBE."}, {"member": "SiH3N(CH3)2", "note": "None up to 923 K in rev-vdW-DF2, r²SCAN+rVV10, optB88-vdW and RPBE."}, {"member": "SiH4", "note": "None up to 923 K in rev-vdW-DF2, r²SCAN+rVV10, optB88-vdW and RPBE. "}, {"member": "SiH4 and then H2", "note": "None up to 923 K in rev-vdW-DF2, r²SCAN+rVV10, optB88-vdW and RPBE."}, {"member": "SiHCl3 and then H2", "note": "None up to 923 K in optB88-vdW and RPBE. At 525 to 550 °C in rev-vdW-DF2 the deposit's ratio of Si to Hf is over an eighth off 1, so some or all of it is another silicide or the metal, though it counts as HfSi. In rev-vdW-DF2 at 525 °C more of the metal goes into Hf5Si4 than into HfSi. It counts as the film because the whole deposit is within 9 at.% of its composition.", "rev-vdW-DF2": 798.0, "r²SCAN+rVV10": 848.0}], "agreement": {"margin": 25.0, "r²SCAN+rVV10 against rev-vdW-DF2": {"on_each_member's_sign": {"agree": 2, "disagree": 0}, "on_each_pair's_order": {"agree": 0, "disagree": 0, "too_close_to_tell": 1}, "mean_difference": 75.0, "mean_absolute_difference_as_percent_of_the_mean_size": 9.5, "mean_absolute_difference_in_changes_between_members_as_percent_of_their_mean_size": null}}}, {"quantity": "the width of the film's window of self-limited growth up to 400 °C, in K (25 for each temperature in it)", "methods_and_checks": ["Our own mean-field simulations of thermal ALD on one face of the film, every 25 °C from 50 to 650 °C, with rate constants from plane-wave DFT: rev-vdW-DF2's structures and vibrations, and each functional's single points. Doses are 10 Pa of the precursor for 2 s and 100 Pa of each co-reactant for 10 s. optB88-vdW is close kin to rev-vdW-DF2, and RPBE has no dispersion, which can give a molecule a false barrier to landing. The model has only the film's own surface and buries free carbon only where a quantity says so, so it can miss the decomposition that ends a real window. It assumes that by-products never return, so that an uphill cycle can run, that a dose of Si or B limits itself, and that just one layer of a compound film can react in a cycle, and mixes freely. It also assumes that H and a co-reactant's own species don't crowd the precursor's, though in DFT's layers they do. Many windows rest on that, so a note gives rev-vdW-DF2's value with shared crowding where it differs. Each cycle has its own list of steps, whose choice can change a carbon-bearing precursor's growth hundreds of times, and decide whether there is any. A full layer can jam, since a step's products need their whole size in it, which can give a false lack of growth. Growth can be very sensitive to those sizes: making one residue 7% smaller cut one cycle's a hundredfold, and giving fragments that differ only in H their own sizes, in place of one, moved some onsets by over 200 K, in several functionals alike. Growth counts as the film's where it's near its composition, the precursor doesn't go on depositing with its residues, and no one foreign solid stays favoured, with over one atom a nm² of its foreign elements on the face, through all the doses (in unlimited growth, the precursor's) of the last cycle, or of most of the last ones where they swing. One usually is after some dose, so a real film may be impure. Growth doesn't count as self-limited where a longer dose of the precursor, or of a co-reactant with Al or Zn, was found to raise the deposit steeply, to several layers. All four functionals put every checked deposition from a halide, a carbonyl or RuO4 too far uphill, by about half of its enthalpy's mean size, so a lack of growth, or etching, may be false even where they agree. This model missed our pass mark against published processes (70% of each outcome right, and temperatures within 50 K, better than guessing their median and 75% in order). So did an earlier version, whose cases guided its changes. It ran at its own doses, on flat faces, and is fitted to no case, but wasn't built blind to any. Growth counted, self-limited or not, at any temperature that the paper tried, unless one foreign solid stayed favoured. The figures are rev-vdW-DF2's. Its new cases are too few for a pass. Of 6 processes that grew the metal, it grew it in 3, but all of those are just old cases with one more dose. In 6 that grew an oxide or a nitride, it grew no metal, but nothing else either. For 7 precursors, its temperatures of decomposition were a mean 219 K from the published ones (42% of the absolute temperature; +162 K with its sign), or 120 K (23%; +40 K) if their carbon can become graphite, against 85 K for guessing their median. Many of the published ones are only upper bounds, and one is disputed. On the old cases, which are no test of the changes, it grew the metal in 19 of the 24 that did (RPBE in 4, and rev-vdW-DF2 in 2 if every adsorbate crowds every other), and wrongly in 3 of the 11 that didn't. It was off by 78 K (16%; +58 K) in 18 lowest reported temperatures of growth, against 47 K for guessing, and by 267 K (50%; +255 K) in 8 of decomposition, or 126 K (24%; +37 K) with graphite, against 86 K. Temperatures outside 50 to 650 °C count as those ends, and without graphite 9 of the 15 precursors didn't decompose below 650 °C. Most of the processes that grew the metal burn the ligands of Ru, Rh or Ir, and none confirms the model's growth from a chloride, or of a silicide or an aluminide. The model also missed our pass mark on published processes for Co, Cu, Ni, Pt, W and four nitrides, with no silicide or aluminide among them. They were listed beforehand, but the model was then changed after runs on closely related cycles, and a few weren't calculated. In rev-vdW-DF2 it grew the metal in 13 of 15 that did (7 if every adsorbate crowds every other, and 4 in RPBE), though two of those were only a Cu precursor's own decomposition. The count stayed at 13 until more of nitrogen's steps were added, which made it 14, but that came after these results had been seen, so the gain is no test. It grew the metal in just 2 of 12 more that had been set aside as poorer tests. It grew a conducting nitride in 2 of 10 that did, and only from 450 °C. Of 28 that gave an oxide, another nitride or nothing, it wrongly grew the conductor in 11 (4 with that crowding), and nothing in 14. With O₂ or O₃ as the only co-reactant, all 12 processes of Co, Cu, Ni and W really gave oxides, but it gave the metal in 7. It was off by a mean 122 K (23% of the absolute temperature; +89 K with its sign) in 11 lowest reported temperatures of growth, most of all on the nitrides, against 79 K for guessing their median. In 11 temperatures of decomposition, many only bounds and none on Cu or Ni, it was off by 264 K (51%; +264 K), or 135 K (26%; +84 K) with graphite, against 66 K. Those figures count as 650 °C the 2 that didn't grow below that, and the 7 that didn't decompose (1 with graphite)."], "members": [{"member": "Si2Cl6 and then H2", "rev-vdW-DF2": 0.0, "r²SCAN+rVV10": 0.0, "optB88-vdW": 0.0, "RPBE": 0.0}, {"member": "Si2H6", "rev-vdW-DF2": 0.0, "r²SCAN+rVV10": 0.0, "optB88-vdW": 0.0, "RPBE": 0.0}, {"member": "Si3H8", "rev-vdW-DF2": 0.0, "r²SCAN+rVV10": 0.0, "optB88-vdW": 0.0, "RPBE": 0.0}, {"member": "SiCl4 and then H2", "rev-vdW-DF2": 0.0, "r²SCAN+rVV10": 0.0, "optB88-vdW": 0.0, "RPBE": 0.0}, {"member": "SiH2Cl2", "rev-vdW-DF2": 0.0, "r²SCAN+rVV10": 0.0, "optB88-vdW": 0.0, "RPBE": 0.0}, {"member": "SiH2I2", "rev-vdW-DF2": 0.0, "r²SCAN+rVV10": 0.0, "optB88-vdW": 0.0, "RPBE": 0.0}, {"member": "SiH3CH3", "rev-vdW-DF2": 0.0, "r²SCAN+rVV10": 0.0, "optB88-vdW": 0.0, "RPBE": 0.0}, {"member": "SiH3Cl", "rev-vdW-DF2": 0.0, "r²SCAN+rVV10": 0.0, "optB88-vdW": 0.0, "RPBE": 0.0}, {"member": "SiH3N(CH3)2", "rev-vdW-DF2": 0.0, "r²SCAN+rVV10": 0.0, "optB88-vdW": 0.0, "RPBE": 0.0}, {"member": "SiH4", "rev-vdW-DF2": 0.0, "r²SCAN+rVV10": 0.0, "optB88-vdW": 0.0, "RPBE": 0.0}, {"member": "SiH4 and then H2", "rev-vdW-DF2": 0.0, "r²SCAN+rVV10": 0.0, "optB88-vdW": 0.0, "RPBE": 0.0}, {"member": "SiHCl3 and then H2", "note": "At 525 to 550 °C in rev-vdW-DF2 the deposit's ratio of Si to Hf is over an eighth off 1, so some or all of it is another silicide or the metal, though it counts as HfSi. In rev-vdW-DF2 at 525 °C more of the metal goes into Hf5Si4 than into HfSi. It counts as the film because the whole deposit is within 9 at.% of its composition.", "rev-vdW-DF2": 0.0, "r²SCAN+rVV10": 0.0, "optB88-vdW": 0.0, "RPBE": 0.0}], "agreement": {"margin": 25.0, "all methods but RPBE": {"on_each_member's_sign": {"agree": 0, "disagree": 0, "too_close_to_tell": 12}, "on_each_pair's_order": {"agree": 0, "disagree": 0, "too_close_to_tell": 66}}, "all methods": {"on_each_member's_sign": {"agree": 0, "disagree": 0, "too_close_to_tell": 12}, "on_each_pair's_order": {"agree": 0, "disagree": 0, "too_close_to_tell": 66}}, "r²SCAN+rVV10 against rev-vdW-DF2": {"on_each_member's_sign": {"agree": 0, "disagree": 0, "too_close_to_tell": 12}, "on_each_pair's_order": {"agree": 0, "disagree": 0, "too_close_to_tell": 66}, "mean_difference": 0.0, "mean_absolute_difference_as_percent_of_the_mean_size": null, "mean_absolute_difference_in_changes_between_members_as_percent_of_their_mean_size": null}, "optB88-vdW against rev-vdW-DF2": {"on_each_member's_sign": {"agree": 0, "disagree": 0, "too_close_to_tell": 12}, "on_each_pair's_order": {"agree": 0, "disagree": 0, "too_close_to_tell": 66}, "mean_difference": 0.0, "mean_absolute_difference_as_percent_of_the_mean_size": null, "mean_absolute_difference_in_changes_between_members_as_percent_of_their_mean_size": null}, "RPBE against rev-vdW-DF2": {"on_each_member's_sign": {"agree": 0, "disagree": 0, "too_close_to_tell": 12}, "on_each_pair's_order": {"agree": 0, "disagree": 0, "too_close_to_tell": 66}, "mean_difference": 0.0, "mean_absolute_difference_as_percent_of_the_mean_size": null, "mean_absolute_difference_in_changes_between_members_as_percent_of_their_mean_size": null}}}]}